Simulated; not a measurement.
{"material": "F-43m ZnTe(110) on P4₂/mnm PbO₂(100)", "family": "junctions of semiconductors and insulators", "design": {"substrate": "PbO2", "film": "ZnTe", "fit": 1}, "method": "Our DFT code. r²SCAN+rVV10 with PAW at 480 eV and a dipole correction, on two stoichiometric slabs that meet at one interface, in vacuum. A metal's slab is about 12 Å thick, and another's about 18 to 22 Å, or less in the densest crystals. The learned potential PET-MAD, with D3, thins the strained film, relaxes each slab's far face, and searches the placings of a few stored endings. It moves a magnetic metal, and some other magnets, only as a whole, and those thin as a usual metal does. For up to three pairs of endings, DFT then relaxes up to 6 Å on each side of the interface, with the rest of the film rigid, and the same atoms of each slab alone. The values are those of the pair with the highest work of separation less the cost of its two cuts, which is the potential's less what the bare slabs gain in DFT. Band edges are the unstrained bulk crystals' in HSE06, plus spin–orbit shifts from r²SCAN in VASP where an element is as heavy as Cu (in a magnet, only with Se, Br, Te or I). They are lined up by the atoms' potentials in each slab's middle, and followed to the interface along any field there. Where a metal's carriers enter r²SCAN's own bands, they are read just behind the relaxed atoms. The crystals were relaxed once beforehand in VASP's r²SCAN+rVV10, and PET-MAD ranked their faces.", "check_against_measurements": {"summary": "The valence offsets were compared with published measurements on 103 pairs, whatever face was measured, and the conduction offsets on 40, many of them derived from measured gaps. They were 0.91 and 0.93 eV off (root mean square). Half of the valence offsets were within 0.38 eV, but 19 missed by over 1 eV, and the worst by 3.9 eV. Sorted afterwards, those with a face that is said to be made neutral by a partly filled plane, or with a warning of a field, did no better than predicting no change, and those with a gap of over 6 eV were about 1.2 eV off. The work and the dipole are unchecked. About a fifth of the library was added after this comparison: most of its magnets, ordered alloys and semimetals, every crystal of over 24 atoms, and those with Pr, Nd or a noble gas.", "properties": {"valence offset": {"bar": "missed, with a mean error in a change of 0.92 eV, against a bar of 0.35 and 1.76 for predicting no change", "least_change_taken_as_resolved": "0.95 eV"}, "conduction offset": {"bar": "missed, with a mean error in a change of 0.70 eV, against a bar of 0.35 and 1.42 for predicting no change", "least_change_taken_as_resolved": "0.95 eV"}}}, "known_limit": "Our DFT code often warns that a k-mesh, which is shifted off Γ, lacks the crystal's symmetry. For 107 bulk crystals with that warning, the HSE06 gaps were within 0.1 eV of VASP's. Its effect on the slabs is untested.", "no_result": "PbO₂ has no gap in HSE06 with spin–orbit coupling.", "run_times": ["structure search with the learned potential PET-MAD and D3 (117 atoms): 208 s on 16 vCPUs (AMD EPYC).", "r²SCAN+rVV10 potentials and edges of a bulk crystal in our DFT code, 2 runs (2 to 6 atoms): 4 to 19 s each on 16 vCPUs (AMD EPYC, Intel Xeon).", "HSE06 band edges of a bulk crystal in our DFT code, 2 runs (2 to 6 atoms): 9 to 26 s each on 16 vCPUs (AMD EPYC, Intel Xeon)."]}